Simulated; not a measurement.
{"subject": "Segregation of C to the Σ3 (111)[1-10] symmetric tilt boundary of Nb (bcc)", "series": ["Guests at the Σ3 (111)[1-10] symmetric tilt boundary of Nb (bcc), in which the guest changes", "C at the grain boundaries of Nb (bcc), in which the boundary changes", "C at the Σ3 (111)[1-10] symmetric tilt boundary of bcc metals, in which the host changes"], "method": "Plane-wave PAW r²SCAN, at a cutoff of 390 eV, with no spin–orbit coupling, zero-point energy or entropy. The periodic cell has 112 sites and one guest for every 0.76 nm² of the boundary, 9.3 Å from its images. Its size is fixed, and its second boundary, whose atoms are held, is 13.5 Å away. The learned potential PET-MAD proposed forms at the boundary from 66 starts. r²SCAN relaxed 7 of those forms, mostly the likeliest to be lowest. The perfect crystal, in a cell of 128 sites, was searched likewise. The starts had the guest both on sites and in holes, and an atom that it replaces goes to the perfect crystal. A guest beside a vacancy wasn't tried, and a large one may lie lower there. Relaxations ran to 0.015 eV/Å, looser than the program's default, on 6 k-points with a Gaussian smearing of 0.25 eV. Each energy is a single point on 30 k-points, at a smearing of 0.15 eV, with a search for lower electronic states, extrapolated to no smearing. In those the program solves a few k-points and interpolates to the rest, which isn't its default, and the search's trials take a coarser mesh. The other cells' meshes are about as dense. The other methods are such single points on r²SCAN's lowest structures, scaled to their own volume of Nb: PBEsol (390 eV, lengths × 0.99) and RPBE (390 eV, lengths × 1.0079). Neighbours are an element's atoms up to 1.25 times as far as its nearest. A segregation energy is a form's energy less that of the guest's lowest form in the perfect crystal, so a negative one means that the boundary binds it. Whether the guest would dissolve or precipitate isn't tested.", "known_errors": "In our tests on 14 cases in metals, twice the area moved the lowest segregation energy by 0.04 eV on average (6% of the mean size, and at most 0.20 eV), and the change in the work of separation by 0.05 eV on average (5% of the mean size, and at most 0.39 eV). Harder searches on other potentials found a form over 0.05 eV lower, in the bulk or at the boundary, in none of 40 random cases, and on the faces in 1 of 40.", "lab_check": "This sort missed its lab check, of segregation energies in metals. Differences between guests' enthalpies in one metal were off by 0.43 eV, or 139% of their measured size. The median of three of our higher-energy boundaries stood for a polycrystal. Ours is the lowest site's energy at 0 K, while a measurement is made hot, and averages over many sites.", "clean_boundary": {"method": "r²SCAN", "crystal": "bcc", "sigma": 3, "disorientation_deg": 60.0, "energy_J_m2": 1.384, "excess_volume_A": 0.11, "work_of_separation_J_m2": 3.64, "roomiest_hole_radius_A": 2.14, "roomiest_hole_radius_in_the_bulk_A": 1.85, "repeat_in_coincidence_cells": 1, "found_by": "A search of 2,917 trials on interatomic potentials, ranked by the learned PET-MAD, varied the grains' slide, the boundary's number of atoms and its repeat, at the crystal's composition. r²SCAN relaxed the lowest candidates, and this is the lowest of those that ended soundly, or the simplest that ties with it. Another form lies within 3% of its energy."}, "in_the_perfect_crystal": [{"form": "interstitial", "r²SCAN": {"nearest_site_of_the_clean_cell_A": 1.65, "guest_to_neighbours_A": {"Nb": [2.07, 2.07, 2.23, 2.23, 2.23, 2.23]}, "guest_Voronoi_volume_A3": 10.3, "largest_move_of_the_host_A": 0.42, "guest_Bader_charge_e": -1.88}}], "at_the_boundary": [{"form": "interstitial, 2.8 Å from the plane", "such_places_per_nm2": 5.29, "r²SCAN": {"nearest_site_of_the_clean_cell_A": 1.44, "guest_to_neighbours_A": {"Nb": [2.15, 2.17, 2.18, 2.19, 2.22, 2.22]}, "guest_Voronoi_volume_A3": 10.7, "largest_move_of_the_host_A": 0.79, "guest_Bader_charge_e": -1.85, "segregation_energy_eV": -0.54}}, {"form": "interstitial, 2.8 Å from the plane", "such_places_per_nm2": 5.29, "r²SCAN": {"nearest_site_of_the_clean_cell_A": 1.48, "guest_to_neighbours_A": {"Nb": [2.15, 2.17, 2.18, 2.19, 2.21, 2.22]}, "guest_Voronoi_volume_A3": 10.7, "largest_move_of_the_host_A": 0.78, "guest_Bader_charge_e": -1.85, "segregation_energy_eV": -0.53}}, {"form": "interstitial, 2.8 Å from the plane", "such_places_per_nm2": 5.29, "r²SCAN": {"nearest_site_of_the_clean_cell_A": 1.53, "guest_to_neighbours_A": {"Nb": [2.16, 2.17, 2.18, 2.19, 2.21, 2.23]}, "guest_Voronoi_volume_A3": 10.8, "largest_move_of_the_host_A": 0.82, "guest_Bader_charge_e": -1.84, "segregation_energy_eV": -0.52}}, {"form": "interstitial, 2.8 Å from the plane", "such_places_per_nm2": 5.29, "r²SCAN": {"nearest_site_of_the_clean_cell_A": 1.58, "guest_to_neighbours_A": {"Nb": [2.16, 2.17, 2.18, 2.19, 2.22, 2.22]}, "guest_Voronoi_volume_A3": 10.9, "largest_move_of_the_host_A": 0.89, "guest_Bader_charge_e": -1.83, "segregation_energy_eV": -0.49}}, {"form": "interstitial, on the plane", "such_places_per_nm2": 5.29, "r²SCAN": {"nearest_site_of_the_clean_cell_A": 1.83, "guest_to_neighbours_A": {"Nb": [2.16, 2.16, 2.18, 2.2, 2.2, 2.2]}, "guest_Voronoi_volume_A3": 10.8, "largest_move_of_the_host_A": 0.35, "guest_Bader_charge_e": -1.85, "segregation_energy_eV": -0.44}}, {"form": "interstitial, on the plane", "such_places_per_nm2": 5.29, "r²SCAN": {"nearest_site_of_the_clean_cell_A": 1.82, "guest_to_neighbours_A": {"Nb": [2.16, 2.16, 2.18, 2.2, 2.2, 2.2]}, "guest_Voronoi_volume_A3": 10.8, "largest_move_of_the_host_A": 0.38, "guest_Bader_charge_e": -1.85, "segregation_energy_eV": -0.43}}], "lowest_form": {"segregation_energy_eV": {"r²SCAN": -0.54, "PBEsol": -0.57, "RPBE": -0.5}, "agreement": "The methods agree on the sign. In r²SCAN, PBEsol and RPBE the boundary binds the guest. They span 0.07 eV, or 12% of the largest."}, "cohesion": {"method": "The cell is parted at the weakest cut that was found for the clean boundary (others may be as weak) by 13 Å of vacuum, with a dipole correction, and relaxed. The change in the work of separation is the guest's energy on the faces less that in its lowest form at the boundary (Rice and Wang's measure), so a positive one strengthens it and a negative one embrittles it. This is ideal brittle parting, with no plasticity, and it matters only as far as the guest gathers there. r²SCAN relaxed 3 of the potential's forms on the faces. Places that would also send a loosely bound Nb atom of the face to the perfect crystal aren't counted.", "lab_check": "This sort passed its lab check, of the sign of a guest's effect on cohesion in metals. Most of those measurements are loose, and the size of the change is unchecked.", "doubts": ["Some of these results are doubtful; see the notes after them."], "with_the_guest_in_its_lowest_form_on_or_just_under_either_face": {"form": "in place of Nb, 1.1 Å beneath the outermost plane of a face", "r²SCAN": {"site_without_the_guest": {"neighbours": "10 Nb at a mean 2.94 Å"}, "guest_off_that_site_A": 1.09, "guest_to_neighbours_A": {"Nb": [2.18, 2.23, 2.23, 2.23, 2.33, 2.36, 2.36]}, "guest_Voronoi_volume_A3": 11.1, "largest_move_of_the_host_A": 1.35, "guest_Bader_charge_e": -1.8, "change_in_work_function_eV": -0.19, "segregation_energy_eV": 0.02}, "change_in_work_of_separation_eV_per_guest": {"r²SCAN": 0.55, "PBEsol": 0.6, "RPBE": 0.57}, "at_this_coverage": {"r²SCAN": {"J_m2": 0.12, "percent_of_the_clean_work": 3.2}}, "agreement": "The methods agree on the sign. In r²SCAN, PBEsol and RPBE it raises the work of separation of the boundary. They span 0.05 eV, or 8% of the largest."}, "with_the_guest_left_where_that_cut_finds_it": "That cut misses the guest, which stays 2.5 Å under a face.", "notes_on_the_results": {"doubts": ["In r²SCAN, on the faces, the cell without the guest is magnetic, which may be an artefact."]}}, "structure": {"about": "The lowest form at the boundary, relaxed in r²SCAN, in Å, from the guest outwards. The boundary is normal to z.", "cell": [[9.344, 0.0, 0.0], [4.672, 8.092, 0.0], [0.0, 0.0, 26.922]], "atoms": "C 0.00 0.00 0.00; Nb -0.02 -1.38 1.64; Nb 0.01 1.77 -1.27; Nb 0.01 -1.14 -1.85; Nb 0.00 1.58 1.51; Nb -2.21 0.14 -0.09; Nb 2.22 0.13 -0.08; Nb 2.26 -0.05 2.85; Nb -2.33 -2.54 -1.16; Nb 2.35 -2.54 -1.13; Nb -2.39 -0.05 2.82; Nb 2.36 2.81 0.88; Nb -2.35 2.82 0.89; Nb -2.31 0.19 -3.00; Nb 2.33 0.19 -3.00; Nb -2.42 -2.64 1.46; Nb 2.42 -2.63 1.52; Nb 0.01 -3.97 -0.09; Nb -0.12 1.09 4.02; Nb -2.36 2.90 -2.06; Nb 2.38 2.89 -2.07; Nb 0.02 1.55 -4.01; Nb -4.67 -1.16 0.92; Nb 0.02 -3.91 -2.99; Nb 0.02 -1.16 -4.89; Nb 4.68 1.48 -1.13; Nb -0.13 -1.56 4.83; Nb 4.67 1.43 1.56; Nb -2.28 -2.48 -3.95; Nb 2.32 -2.48 -3.94; Nb -4.67 -1.13 -2.01; Nb 2.12 -2.86 4.00; Nb -2.35 -2.85 3.96; Nb 2.17 2.51 4.63; Nb -2.44 2.50 4.64; Nb -4.67 -3.81 -0.11; Nb 2.21 -0.20 5.73; Nb -2.32 2.90 -4.90; Nb 2.36 2.90 -4.90; Nb 4.55 1.13 4.04; Nb -2.48 -0.21 5.72; Nb -2.31 0.21 -5.87; Nb 4.69 1.52 -3.96; Nb 2.36 0.20 -5.87; Nb 4.61 3.93 2.80; Nb -4.66 -3.80 -3.06; Nb -0.14 1.14 6.70; Nb -4.65 -1.14 -4.87; Nb -4.80 -1.58 4.62; Nb -4.73 -4.04 2.89; Nb -0.13 3.85 5.69; Nb 0.03 1.57 -6.78; Nb 0.03 -3.84 -5.87; Nb -2.30 -2.47 -6.77; Nb 2.35 -2.46 -6.78; Nb 2.20 -2.94 6.70; Nb -2.48 -2.93 6.68; Nb -0.15 -1.58 7.65; Nb 0.02 -1.13 -7.79; Nb 4.53 1.12 6.70; Nb 4.54 3.81 5.72; Nb 2.19 2.47 7.60; Nb -2.48 2.47 7.60; Nb 4.70 1.57 -6.78; Nb -4.65 -3.81 -5.89; Nb -2.32 2.92 -7.78; Nb 2.36 2.91 -7.78; Nb 2.19 -0.23 8.59; Nb -2.48 -0.23 8.59; Nb -2.31 0.22 -8.80; Nb 2.37 0.22 -8.80; Nb -4.81 -1.57 7.59; Nb -4.65 -1.13 -7.78; Nb -0.14 3.83 8.56; Nb 0.01 1.56 -9.45; Nb -0.15 1.13 9.52; Nb 0.03 -3.83 -8.80; Nb -2.33 -2.49 -9.45; Nb 2.34 -2.49 -9.45; Nb 2.20 -2.93 9.52; Nb -2.49 -2.93 9.52; Nb 4.52 3.81 8.60; Nb -0.15 -1.58 10.46; Nb 4.52 1.11 9.52; Nb -4.64 -3.83 -8.80; Nb 4.68 1.56 -9.45; Nb -0.07 -1.34 -10.68; Nb 2.18 2.47 10.46; Nb -2.48 2.47 10.46; Nb 2.26 2.70 -10.68; Nb -2.41 2.70 -10.68; Nb -4.82 -1.58 10.46; Nb 2.18 -0.23 11.43; Nb -2.49 -0.23 11.44; Nb -4.75 -1.34 -10.68; Nb -0.16 1.15 -11.90; Nb -0.16 3.81 11.44; Nb -0.16 1.11 12.34; Nb 2.18 -2.89 -11.90; Nb -2.50 -2.89 -11.90; Nb 2.18 -0.23 -12.56; Nb 4.51 1.15 -11.90; Nb -2.49 -0.23 -12.56; Nb 2.18 -2.93 12.34; Nb 4.52 3.81 11.44; Nb -2.50 -2.93 12.34; Nb -0.16 3.82 -12.56; Nb 4.51 1.11 12.34; Nb -0.16 -1.57 13.35; Nb 2.18 2.48 13.35; Nb -2.49 2.48 13.35; Nb 4.51 3.82 -12.56; Nb -4.83 -1.57 13.35"}, "run_times": ["relaxations with the learned potential PET-MAD, which propose the guest's sites, 3 runs (112 to 128 atoms): 93 to 184 s each on 16 vCPUs (AMD EPYC).", "r²SCAN relaxation, 17 runs (112 to 129 atoms): 155 to 680 s each on 8 vCPUs (AMD EPYC).", "r²SCAN single point, with a search for lower electronic states, in the DFT code, 2 runs (112 to 128 atoms): 241 to 706 s each on 16 vCPUs (AMD EPYC).", "r²SCAN single point, with a search for lower electronic states, in the DFT code, 5 runs (112 to 129 atoms): 29 to 127 s each on one H100.", "PBEsol stresses of the perfect crystal, for its lattice, in the DFT code (1 atoms): 9 s on 16 vCPUs (AMD EPYC).", "PBEsol single point, with a search for lower electronic states, in the DFT code, 5 runs (112 to 129 atoms): 13 to 49 s each on one H200.", "RPBE stresses of the perfect crystal, for its lattice, in the DFT code (1 atoms): 7 s on 16 vCPUs (AMD EPYC).", "RPBE single point, with a search for lower electronic states, in the DFT code, 4 runs (112 to 129 atoms): 17 to 31 s each on one H200.", "r²SCAN single point, with a search for lower electronic states, in the DFT code, 5 runs (112 to 113 atoms): 33 to 96 s each on one H200.", "r²SCAN relaxation (112 atoms): 26 s on one H100.", "r²SCAN relaxation, 8 runs (111 to 113 atoms): 1,047 to 4,212 s each on 16 vCPUs (AMD EPYC, Intel Xeon, Intel Xeon 6975P-C).", "PBEsol single point, with a search for lower electronic states, in the DFT code, 2 runs (112 to 113 atoms): 30 to 32 s each on one H100.", "RPBE single point, with a search for lower electronic states, in the DFT code, 3 runs (112 to 113 atoms): 34 to 36 s each on one H100."]}